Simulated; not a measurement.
{"property": "local vibrational modes of a defect", "host": "silicon", "formula": "Si", "defect": "N on a site of Si paired with Zn on a site of Si", "symbol": "N_Si–Zn_Si", "charge": "-1", "space_group_of_the_host": "Fd-3m", "series": ["Local modes of N on a site of Si paired with another defect, in silicon", "Local modes of N_Si–Zn_Si in silicon, by charge", "Local modes of N_Si–Zn_Si(-1) across hosts"], "method": "Every value is calculated by DFT, and not measured, in the plane-wave PAW program VASP 6.6.1, and is in the meta-GGA r²SCAN unless it's under another method's name. The cell has 216 sites, on the lattice of r²SCAN in our DFT code, with one mean-value k-point, a cutoff of 500 eV and the PAW files N_GW_new, Si and Zn_GW. Its charge has a uniform background, and its forces no correction for that. Each run began with a rough one in PBEsol, from neutral atoms, whose mismatch in charge can set off a BRMIX warning there. The form and spin that it starts from were the lowest at this charge in HSE06, in a search of many sites, shapes and spins in our DFT code, on an earlier build, in which this charge is stable for some Fermi levels. That leaves out states whose carrier spreads into the host's bands. Such a search misses a lower form in about 4% of cases. r²SCAN relaxed that start, and moved the light atom (N#1) by ±0.02 Å along three axes. The other force constants began as the perfect supercell's in r²SCAN, with guessed springs for new bonds. Those that a local mode needs were then calculated, by further moves along it, until at least 95% of it lay along calculated moves. That analysis is by our own code. To compare methods, r²SCAN, the screened hybrid HSE06 and the GGAs PBEsol and RPBE were each set to relax the defect in a cell of 64 sites with one k-point, and to move it there along the highest of those modes, up to three (only the highest of a degenerate set), allowing for a small change in their shape. All keep that one lattice. Each method's own would change its values. There is no dispersion term, spin–orbit coupling, temperature or zero-point expansion of the lattice.", "lab_check": "For modes of heavier atoms, r²SCAN passed a check against 45 measured lines in semiconductors, with none in an oxide. It found no mode for one. Its harmonic values of the rest were 2.0% off on average and 9% at worst, and its changes between defects in one host were 8% off, with the right sign in 269 of the 270 that were over 3%. HSE06 was about 2% off, and PBEsol and RPBE 3 to 4% too low. Over both H and heavier atoms, 45 isotope shifts were 4.6% off. Most of the measured lines were read in abstracts, reviews and tables, and no mode in a gap of the host's bands was among them.", "known_error": "In four defects in silicon, a 2×2×2 k-mesh changed the local modes in this cell by at most 1.3%. But it changed the two of H beside Pt by 6% and 25%, and H beside Ag didn't converge on it, so a defect with a deep level and a soft bond can be much further off. Harder PAW files at 950 eV changed 115 defects' modes by 0.5% on average and 7% at most. Moving every atom changed three defects' by at most 0.2%. A mode near a band's edge can count as local in one cell and not in another, and one can be missed if it's weakly localised, above all in a gap, or if it lies mostly on a displaced neighbour. Under 1,000 cm⁻¹ HSE06's values, which come from its forces, are now and then rough. ", "definitions": "A local mode here lies outside the perfect crystal's phonon bands (over 1% above their top, or in a gap and 2.5% clear of them), and has at least 30% of its kinetic energy on the light atoms and their neighbours. The defect's other atoms may have modes of their own, which are given apart, and only where they were calculated and lie over 2% above the bands. The point group is that of the atoms within about 3 Å of the defect, to 0.05 Å. Modes that it makes degenerate are given as one, at their mean, since the cell's shape and its k-points can split them, and can lower the point group too. Wavenumbers are harmonic unless they're called anharmonic, and are for each element's commonest isotope. Whether a mode shows in infrared absorption or Raman scattering isn't calculated. A light atom's force constants and own wavenumbers are with every other atom held, along its three principal axes, and aren't lines of a spectrum. Its quartiles are those of the wavenumbers among which its kinetic energy along that axis is shared once all atoms move. Inside the host's bands these are rough, since they rest mostly on the perfect crystal's force constants, and are no sharp lines. A small v is a vacancy.", "structure_in_r²SCAN": {"shape": "One N lies 0.44 Å from a 4-fold site of Si, with 3 Si at 1.86 Å. One Zn lies on a 4-fold site of Si, with 3 Si at 2.34 Å and 1 N at 2.91 Å. Those two atoms are 2.91 Å apart.", "point_group": "C3v", "atoms_Å": {"N#1": "0.000 0.000 0.000", "Si#2": "1.312 0.932 0.933", "Si#3": "-0.932 0.932 -1.312", "Si#4": "-0.932 -1.315 0.933", "Zn#5": "1.682 -1.682 -1.679"}, "largest_force_left_eV/Å": 0.008}, "electrons_in_r²SCAN": {"net_spin_μB": 0, "least_gap_within_one_spin_at_the_k_point_eV": 0.96, "energies_of_other_net_spins_above_it_unrelaxed_with_64_sites_and_one_k_point_eV": {"2 μB": 1.0}}, "top_of_the_host's_phonon_bands_in_r²SCAN": "519 cm⁻¹, from the force constants of a perfect cell of 216 sites.", "local_modes": [{"r²SCAN_wavenumber_cm⁻¹": 631, "degeneracy": 2, "split_in_this_cell_into_cm⁻¹": [634, 629], "lies": "22% above the host's phonon bands", "shares_of_its_kinetic_energy": {"N#1": 0.78, "Si#3": 0.07, "Si#2": 0.07, "Si#4": 0.07}, "isotopes_in_r²SCAN": [{"change": "¹⁵N in place of ¹⁴N at N#1", "wavenumber_cm⁻¹": 615, "shift_cm⁻¹": -16.6}], "by_method_with_64_sites_and_one_k_point_cm⁻¹": {"r²SCAN": 624, "HSE06": 643, "PBEsol": 610, "RPBE": 599}, "methods'_range_as_%_of_their_mean": 7.1}], "light_atoms_in_r²SCAN": [{"atom": "N#1", "neighbours_Å": {"Si#3": 1.861, "Si#2": 1.861, "Si#4": 1.862}, "principal_axes": [{"axis": "0.64 -0.12 0.76", "force_constant_eV/Å²": 17.1, "own_wavenumber_cm⁻¹": 576, "quartiles_cm⁻¹": [630, 630, 630]}, {"axis": "-0.50 -0.81 0.30", "force_constant_eV/Å²": 16.8, "own_wavenumber_cm⁻¹": 571, "quartiles_cm⁻¹": [630, 630, 630]}, {"axis": "-0.58 0.57 0.58", "force_constant_eV/Å²": 5.46, "own_wavenumber_cm⁻¹": 326, "quartiles_cm⁻¹": [270, 310, 370]}]}], "bonds_by_method_with_64_sites_and_one_k_point_Å": {"mean from N#1 to Si#3, Si#2 and Si#4": {"r²SCAN": 1.868, "HSE06": 1.862, "PBEsol": 1.874, "RPBE": 1.885}}, "host_crystal": {"primitive_cell_Å": ["0.0000 2.7221 -2.7221", "-2.7221 -2.7221 0.0000", "0.0000 2.7221 2.7221"], "supercell_matrices": {"216 sites": [[-3, -6, -3], [-3, 0, 3], [-3, 0, -3]], "64 sites": [[-2, -4, -2], [-2, 0, 2], [-2, 0, -2]]}}, "run_times": ["r²SCAN relaxation, force constants and local modes, in VASP, in the main cell (216 atoms): 8,052 s on 32 vCPUs (Intel Xeon).", "r²SCAN relaxation and displacements, in VASP, in the small cell (64 atoms): 547 s on 16 vCPUs (AMD EPYC).", "HSE06 relaxation and displacements, in VASP, in the small cell (64 atoms): 630 s on 16 vCPUs (AMD EPYC).", "PBEsol relaxation and displacements, in VASP, in the small cell (64 atoms): 123 s on 16 vCPUs (Intel Xeon).", "RPBE relaxation and displacements, in VASP, in the small cell (64 atoms): 202 s on 16 vCPUs (AMD EPYC).", "r²SCAN single point at another spin, in VASP, in the small cell (64 atoms): 89 s on 16 vCPUs (AMD EPYC)."]}